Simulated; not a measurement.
{"reaction": "SnCl2 + SiH4 → Sn(SiH3)Cl + HCl", "what": "Silylation in the gas: the SiH3 of SiH4 takes the place of Cl on Sn, and that leaves with its H.", "about": "One reaction of two uncharged molecules in the gas. The first is a precursor for atomic layer or chemical vapour deposition, a fragment of one or the product of its earlier exchanges, and the other a co-reactant, etchant, by-product or radical that it may meet. Such reactions run where doses overlap, and are only analogues of those on a surface. The reaction was listed by rule, so the same pair may react faster in another way, and its molecules may never have been made. Each is taken as a monomer, though some, such as BH3 and many of Al's, dimerise. Formulas show which atoms are joined, and no multiple bonds.", "method": {"program": "PySCF 2.15.1, in Gaussian basis sets with density fitting. Elements beyond Kr have scalar-relativistic core potentials, and lighter ones no relativity.", "search": "The learned potential OrbMol-v2 searched each molecule's shapes, conformers and spins. It sought the path from random guesses with the bonds half made, and by drawing the free molecules together, and followed each saddle down on both sides. Isomers of one complex are taken to interconvert freely.", "structures": "The lowest few forms of each molecule and the lowest path's saddles were relaxed in ωB97X-D3(BJ), in def2-TZVP with def2-SVP on C and H. So were that path's intermediates, and the reactants' complex and the deepest one where the potential binds them by over 34 kJ/mol, in one whole spin. That functional also gave the harmonic vibrations (by finite differences), the dipoles, the Mayer bond orders and the Hirshfeld charges, whose free atoms are spherical, spin-restricted Hartree–Fock ones.", "energies": "Single points on those structures in def2-TZVPD, with no counterpoise correction. ωB97M-V is the main method, and each molecule has the spin that is lowest in it. Open shells are unrestricted, and so is a singlet saddle, pair's complex or molecule with a partly filled d shell, where ωB97X-D3(BJ) finds that lower. Those states were tested for stability only in that functional, from which the others start. The d⁰ molecules of Cr, Ru and Os were tested too, unless a doubt says otherwise, but are taken as open shells only where all four functionals prefer that by 8 kJ/mol or more, since exact exchange favours it. Other singlet molecules are restricted and untested. r²SCAN has no exact exchange, and usually puts barriers too low. Spin–orbit coupling is left out, but for the levels of free O, OH and halogen atoms, which are from separate first-order PBE0 runs in our DFT code.", "CCSD(T)": "On restricted Hartree–Fock orbitals with a frozen core, in def2-TZVPP, plus MP2's change on going to def2-QZVPP. It isn't extrapolated to a complete basis. Transition metals' outer s and p shells, and the d shells of Ga to Br and In to I, are correlated in these valence bases with no counterpoise correction, which overbinds their saddles and complexes (by up to 26 kJ/mol, or 39%, in a few tests in MP2).", "thermal_terms": "Ideal gases at 1 bar, of rigid rotors with unscaled harmonic vibrations, each in one conformer. The entropy of modes under about 100 cm⁻¹ is damped by Grimme's formula. All the methods share these terms.", "rates": "Transition-state theory from the free reactants over each saddle, with Eckart's tunnelling. That is in series with their meeting, as hard spheres 5 Å across, and with the products' parting, by detailed balance with such a meeting (or for a single product, with its falling apart at kT/h). They're forward rates, in the limit of high pressure, with any complex in a steady state. An error of 10 kJ/mol changes one eightfold at 300 °C. The shared entropies' error can be tenfold too, and isn't in the spread."}, "known_errors": ["Against measurements on small molecules, ωB97M-V missed three of our five marks. Its reaction enthalpies are off by 7 kJ/mol on average (8%) in 27 cases with no transition metal, which passed, and by 20 (24%) in 14 with one, which missed. Its 16 rates of abstraction are off threefold on average, which passed. Its 12 other rates are off twentyfold, and their changes between like cases by 106%, which missed. The worst are its only two of transition metals: Ti(NMe2)4 with NH3 is ten million times too slow, for no known reason, and Fe(CO)4 with H2, which changes spin, 20,000 times too fast. Its 20 activation energies are off by 7 kJ/mol (42%), which missed. In that order CCSD(T), which lacks that Ti case, is off by 6%, 16%, elevenfold, eightfold and 21%. Four more cases have no calculated rate. Nearly all the rates are of silanes and germanes, and none is of Mo, W, Ru, Rh or Ir, nor of an exchange between centres, a silylation, an addition to an oxo or a transfer of O.", "In 47 random cases with a rate, most of them small, a separate search from other random starts gave one over ten times higher in 1 (2%), by 300,000 times, and over ten times lower in 2.", "DFT refines only the potential's lowest saddle for a stage, unless that fails. "], "molecules": {"SnCl2": {"spin": "singlet", "reacting_bonds": ["Sn–Cl 2.35 Å, order 1.01"], "charges_e": ["Sn +0.49"], "dipole_D": 3.31, "symmetry_number": 2}, "SiH4": {"spin": "singlet", "reacting_bonds": ["H–Si 1.48 Å, order 0.96"], "dipole_D": 0.0, "symmetry_number": 12}, "Sn(SiH3)Cl": {"spin": "singlet", "reacting_bonds": ["Sn–Si 2.61 Å, order 0.94"], "charges_e": ["Sn +0.34"], "dipole_D": 2.7, "symmetry_number": 1}, "HCl": {"spin": "singlet", "reacting_bonds": ["H–Cl 1.28 Å, order 0.99"], "dipole_D": 1.26, "symmetry_number": 1}}, "reaction_enthalpy_at_298_K_kJ_mol": {"ωB97M-V": 135.1, "PW6B95-D3(BJ)": 134.8, "PBE0-D3(BJ)": 125.8, "r²SCAN-D4": 137.8, "CCSD(T)": 132.9, "range": "12.0 kJ/mol, 9% of their mean size", "signs": "agree"}, "of_which_zero_point_kJ_mol": -3.7, "reaction_entropy_at_298_K_J_mol_K": 15.4, "ωB97M-V_reaction_free_energy_at_1_bar_kJ_mol": {"100 °C": 129.6, "200 °C": 128.1, "300 °C": 126.5, "400 °C": 124.9}, "paths": [{"whole_spin": "singlet", "tries": 192, "path": "The lowest found. A lower one may exist.", "stages": [{"saddle_between": "the reactants' complex and the products' complex, by descents in DFT", "imaginary_mode_cm-1": "886i", "enthalpy_over_the_free_reactants_at_298_K_kJ_mol": {"ωB97M-V": 144.5, "PW6B95-D3(BJ)": 131.9, "PBE0-D3(BJ)": 114.0, "r²SCAN-D4": 114.4, "CCSD(T)": 141.0, "range": "30.5 kJ/mol, 24% of their mean size", "signs": "agree"}, "of_which_zero_point_kJ_mol": -4.6, "entropy_at_298_K_J_mol_K": -126.7, "parting": ["Sn–Cl 2.69 Å, order 0.49", "H–Si 1.95 Å, order 0.27"], "forming": ["Sn–Si 2.75 Å, order 0.65", "H–Cl 1.50 Å, order 0.51"], "other_bonds_between_the_two": ["Sn–H 2.16 Å, order 0.13"], "charge_on_the_first_reactants_atoms_e": -0.01, "structure_Å": "Sn 0.00 0.00 0.00; Cl 2.35 -0.28 1.29; Cl -0.61 -2.26 0.31; Si 1.64 -0.86 -2.04; H 0.40 -1.01 -2.86; H 2.32 -2.17 -1.99; H 2.08 -0.54 -0.17; H 2.50 0.15 -2.71"}], "lowest_complexes_found": [{"what": "the products' complex", "enthalpy_over_the_free_reactants_at_298_K_kJ_mol": {"ωB97M-V": 104.9, "PW6B95-D3(BJ)": 104.7, "PBE0-D3(BJ)": 94.0, "r²SCAN-D4": 105.7, "range": "11.7 kJ/mol, 11% of their mean size", "signs": "agree"}, "entropy_at_298_K_J_mol_K": -105.5, "parting": ["Sn–Cl 3.04 Å, order 0.23", "H–Si 3.67 Å, order 0.00"], "forming": ["Sn–Si 2.62 Å, order 0.94", "H–Cl 1.29 Å, order 0.92"], "charge_on_the_first_reactants_atoms_e": -0.01}]}], "rates": {"°C": [100, 200, 300, 400], "log10_rate_constant_cm3_per_molecule_and_s": {"ωB97M-V": [-33.1, -28.7, -25.8, -23.8], "PW6B95-D3(BJ)": [-31.6, -27.5, -24.8, -22.9], "PBE0-D3(BJ)": [-29.0, -25.5, -23.1, -21.5], "r²SCAN-D4": [-29.1, -25.5, -23.2, -21.5], "CCSD(T)": [-32.6, -28.3, -25.5, -23.5], "range": [4.1, 3.2, 2.7, 2.3]}, "ωB97M-V_log10_chance_per_collision": [-23.7, -19.4, -16.5, -14.5], "ωB97M-V_limited_at_300_°C_by": "a saddle", "ωB97M-V_tunnelling_factor_at_the_highest_saddle": [1.6, 1.3, 1.2, 1.2]}, "run_times": ["search over shapes, conformers and spins, with the learned potential OrbMol-v2, 4 runs (2 to 6 atoms): 10 to 21 s each on 4 vCPUs (AMD EPYC, Intel Xeon).", "ωB97X-D3(BJ) relaxations and vibrations, and single points in four functionals, in PySCF, 4 runs (2 to 6 atoms): 8 to 118 s each on 4 vCPUs (AMD EPYC).", "search for a reaction's path, with the learned potential OrbMol-v2, 2 runs (8 atoms): 74 to 293 s each on 16 vCPUs (AMD EPYC, Intel Xeon).", "ωB97X-D3(BJ) saddle search and vibrations, and single points in four functionals, in PySCF (8 atoms): 553 s on 8 vCPUs (AMD EPYC).", "ωB97X-D3(BJ) relaxation of a complex, its vibrations, and single points in four functionals, in PySCF (8 atoms): 174 s on 8 vCPUs (AMD EPYC).", "CCSD(T) in a triple-zeta basis, and MP2 in that and a quadruple-zeta one, in PySCF, 2 runs (6 to 8 atoms): 107 to 182 s each on 8 vCPUs (AMD EPYC, Intel Xeon).", "CCSD(T) in a triple-zeta basis, and MP2 in that and a quadruple-zeta one, in PySCF, 3 runs (2 to 5 atoms): 4 to 56 s each on 4 vCPUs (AMD EPYC)."]}